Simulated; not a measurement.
{"formula": "Y2PtGa3", "space_group": "Fmmm", "property": "Bader charges", "method": {"name": "r²SCAN, with Bader's analysis of the density", "program": "our DFT code", "known_error": "In our tests on over 100 crystals, our DFT code's and VASP's mean charges of an element differed by 0.01 e in the median, and by about 0.3 e at most, in perchlorates, where our DFT code's match a calculation with all the electrons."}, "notes": ["Sites are numbered by element in the order of the structure's list, and are given only where an element's atoms differ by 0.05 e or more.", "A Bader charge is not an oxidation state: in a salt it's usually smaller, and in an alloy it also counts how the atoms share the space.", "Our own script averages the atoms' charges, and gives any maximum of the density on a bond between two like atoms of a non-metal or metalloid to those atoms.", "Electrons between the atoms, as in an electride, count as an atom's unless the density has a maximum there.", "The values leave out spin–orbit coupling."], "structure": {"cell": {"a": 7.346, "b": 8.738, "c": 15.114}, "sites": [["Y", "8f", 0.25, 0.25, 0.25], ["Y", "8g", 0.2394, 0, 0], ["Pt", "8i", 0, 0, 0.1668], ["Ga", "8i", 0, 0, 0.3339], ["Ga", "16m", 0, 0.249, 0.4169]], "relaxed_in": "r²SCAN", "starting_structure": "a guess, made by putting other elements into a known structure and scaling its cell"}, "values": {"mean_charges_e": {"Y": 1.72, "Pt": -1.75, "Ga": -0.56}, "charges_of_unlike_sites_e": {"Y1": 1.76, "Y2": 1.68, "Ga1": -0.5, "Ga2": -0.6}, "mean_basin_volumes_Å3": {"Y": 15.5, "Pt": 27.8, "Ga": 20.8}}, "ground_state": {"method": "r²SCAN", "program": "our DFT code", "energy_above_hull_meV_per_atom": 31, "magnetic_order": "none"}, "run_times": {"this_property": ["Our DFT code, r²SCAN single point with Bader charges (12 atoms, 384 k-points): 18 s on 16 vCPUs (Intel Xeon)."]}}